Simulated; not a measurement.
{"property": "segregation of a dopant, solute or vacancy to a planar fault", "host": "BN", "host_structure": "zinc-blende", "fault": "intrinsic stacking fault on (1 1 1)", "guest": "O on a site of N, at a charge of +1", "series": ["Guests on sites of N at the intrinsic stacking fault on (1 1 1) in zinc-blende BN"], "definition": "A segregation energy is that of the cell with the guest at a site, less that with it at the reference, 10.7 Å from the fault's middle. A negative one means that the fault binds the guest. The cell has a uniform background of opposite charge, and no free carriers. The record is for this charge alone, which needn't be the stable one. The fault is polar: in r²SCAN an electron's potential energy steps by +0.083 eV across it, as the height rises towards the cation face. So a positive guest lies 0.083 eV higher anywhere below the fault, until free carriers screen the step. Its energies are shifted to count from the crystal on the other side, with the repeated cell's own field taken out. Every method takes r²SCAN's step, so they agree more than they otherwise would.", "method": "r²SCAN, with plane waves and PAW, in a fixed periodic cell of 264 sites, in which the faults lie 23 Å apart and the guest 8.8 Å from its images. The learned potential PET-MAD, which knows no charge, relaxed 24 starts, with the guest or its neighbours pushed off each site. r²SCAN relaxed every atom, from each ideal site, shaken and without symmetry. The plane waves faded out smoothly about a cutoff of 540 eV, with Gaussian smearing of 0.01 eV, and energies are taken to zero width. The k-mesh was 3×3×1, shifted off Γ. The DFT code's search for lower electronic states ran on each final structure, and included magnetic ones. HSE06 and PBEsol repeated the main sites as single points on r²SCAN's structures, at 510 and 510 eV. The structures were scaled by 0.999 for PBEsol, which brings the pure host to that functional's own volume. There is no spin–orbit coupling, and no vibration or temperature. Neighbours are listed out to 1.91 Å, or to 1.22 times the nearest one's distance if that is more.", "known_errors": "No segregation energy has been checked against a measurement. Wider or longer cells moved ten guests' energies by 0.003 eV (3%) on average, and at most by 0.019. A search with about three times the starts, and harder shakes, changed one of 32 cases drawn at random by over 0.01 eV: an interstitial H, by 0.08. None of those guests had a lone pair.", "segregation_energy_on_the_site_nearest_the_fault's_middle_eV": {"r2SCAN": 0.024, "HSE06": 0.028, "PBEsol": 0.026}, "agreement": "The methods agree on the sign. They span 0.004, or 15% of their mean size.", "lowest_site_near_the_fault": {"height_ang": 1.84, "segregation_energy_eV": {"r2SCAN": -0.025, "HSE06": -0.026, "PBEsol": -0.021}}, "sites": [{"height_ang": -0.26, "segregation_energy_eV": {"r2SCAN": 0.024, "HSE06": 0.028, "PBEsol": 0.026}, "r2SCAN": {"without_the_guest": {"stacking": "hexagonal", "neighbours_ang": "3 B at 1.566, 1 B at 1.575", "bader_charge_e": -2.26}, "neighbours_ang": "3 B at 1.648, 1 B at 1.666", "move_off_the_site_ang": 0.0, "bader_charge_e": -1.57, "gap_on_a_mesh_that_misses_the_band_edges_eV": 5.21}}, {"height_ang": 1.84, "segregation_energy_eV": {"r2SCAN": -0.025, "HSE06": -0.026, "PBEsol": -0.021}, "r2SCAN": {"without_the_guest": {"stacking": "hexagonal", "neighbours_ang": "3 B at 1.564, 1 B at 1.574", "bader_charge_e": -2.26}, "neighbours_ang": "3 B at 1.647, 1 B at 1.663", "move_off_the_site_ang": 0.0, "bader_charge_e": -1.56, "gap_on_a_mesh_that_misses_the_band_edges_eV": 5.11}}, {"height_ang": -2.36, "segregation_energy_eV": {"r2SCAN": 0.094}, "r2SCAN": {"without_the_guest": {"stacking": "cubic", "neighbours_ang": "4 B at 1.564", "bader_charge_e": -2.27}, "neighbours_ang": "3 B at 1.646, 1 B at 1.654", "move_off_the_site_ang": 0.01, "bader_charge_e": -1.57, "gap_on_a_mesh_that_misses_the_band_edges_eV": 4.79}}, {"height_ang": 3.93, "segregation_energy_eV": {"r2SCAN": 0.003}, "r2SCAN": {"without_the_guest": {"stacking": "cubic", "neighbours_ang": "4 B at 1.563", "bader_charge_e": -2.26}, "neighbours_ang": "3 B at 1.645, 1 B at 1.652", "move_off_the_site_ang": 0.01, "bader_charge_e": -1.57, "gap_on_a_mesh_that_misses_the_band_edges_eV": 4.8}}, {"height_ang": 10.18, "segregation_energy_eV": {"r2SCAN": 0.0}, "r2SCAN": {"without_the_guest": {"stacking": "cubic", "neighbours_ang": "4 B at 1.563", "bader_charge_e": -2.26}, "neighbours_ang": "3 B at 1.644, 1 B at 1.656", "move_off_the_site_ang": 0.01, "bader_charge_e": -1.57, "gap_on_a_mesh_that_misses_the_band_edges_eV": 4.49}}, {"height_ang": -10.7, "role": "the reference", "stands_at_eV": 0.082, "r2SCAN": {"without_the_guest": {"stacking": "cubic", "neighbours_ang": "4 B at 1.563", "bader_charge_e": -2.26}, "neighbours_ang": "3 B at 1.644, 1 B at 1.655", "move_off_the_site_ang": 0.01, "bader_charge_e": -1.57, "gap_on_a_mesh_that_misses_the_band_edges_eV": 4.46}}], "clean_fault_r2SCAN": {"energy_mJ_per_m2": 208, "expansion_along_the_normal_ang": 0.037, "volume_for_each_site_ang3": 5.89}, "perfect_crystal_r2SCAN": {"space_group": "F-43m (216)", "unstrained_cell_to_which_the_indices_refer": {"a_ang": 3.61, "b_ang": 3.61, "c_ang": 3.61, "alpha": 90.0, "beta": 90.0, "gamma": 90.0}, "bulk_modulus_at_fixed_shape_and_sites_GPa": 391, "unstrained_gap_eV": 5.0}, "structures_r2SCAN": {"about": "The atoms are those nearest the guest, in Å from it, with z along the fault's normal.", "cell_ang": [[7.657, -4.421, 0.0], [0.0, 8.842, 0.0], [0.0, 0.0, 22.962]], "at_a_height_of_-0.26_ang": ["O 0.000 0.000 0.000", "B 1.344 0.776 0.556", "B 0.000 -1.552 0.556", "B -1.344 0.776 0.556", "B 0.000 0.000 -1.666", "N 1.274 2.202 0.003", "N 2.544 0.002 0.003", "N -1.270 -2.204 0.003", "N 1.270 -2.204 0.003", "N -2.544 0.002 0.003", "N -1.274 2.202 0.003", "N -1.270 0.733 -2.095", "N 1.270 0.733 -2.095", "N 0.000 -1.467 -2.095", "N 1.278 0.738 2.092", "N 0.000 -1.476 2.092", "N -1.278 0.738 2.092", "B 0.000 0.000 2.625"], "at_the_reference": ["O 0.000 0.000 0.000", "B -1.343 -0.775 0.548", "B 1.342 -0.775 0.548", "B 0.000 1.550 0.548", "B 0.000 0.000 -1.655", "N -1.274 -0.736 2.072", "N 1.274 -0.736 2.072", "N 0.000 1.471 2.072", "N 1.269 2.205 -0.001", "N 2.544 -0.003 -0.001", "N -1.275 -2.202 -0.001", "N 1.275 -2.202 -0.001", "N -2.544 -0.003 -0.001", "N -1.269 2.205 -0.001", "N 1.270 0.733 -2.082", "N 0.000 -1.466 -2.082", "N -1.270 0.733 -2.082"]}, "run_times": ["r²SCAN relaxation of the perfect crystal, in the DFT code (2 atoms): 6 s on 8 vCPUs (AMD EPYC).", "r²SCAN relaxation of a fault, with single points of it and of the perfect crystal, in the DFT code, 2 runs (22 to 46 atoms): 34 to 106 s each on 16 vCPUs (AMD EPYC).", "a search of a guest's sites and forms on the learned potential PET-MAD (264 atoms): 302 s on 16 vCPUs (AMD EPYC).", "r²SCAN runs of the wide cell without a guest, in the DFT code, 2 runs (264 atoms): 29 to 66 s each on 16 vCPUs (AMD EPYC, Intel Xeon).", "r²SCAN relaxation and single point of a guest at one site, in the DFT code, 6 runs (264 atoms): 276 to 450 s each on 16 vCPUs (Intel Xeon).", "HSE06 single points on r²SCAN's structures, in the DFT code (264 atoms): 58 s on one H100.", "PBEsol search for the perfect crystal's volume, in the DFT code (2 atoms): 4 s on 8 vCPUs (AMD EPYC).", "PBEsol single points on r²SCAN's structures, in the DFT code, 3 runs (264 atoms): 164 to 273 s each on 16 vCPUs (AMD EPYC 9755, Intel Xeon)."]}